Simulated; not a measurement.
{"series": "Selective deposition: Hf(NMe₂)₄ [tetrakis(dimethylamido)hafnium] on a layer of each inhibitor on Cu₂O(100) with 5.6 bridging OH per nm² (a model of copper's native oxide)", "what_changes": "the inhibitor", "about": "These values are gathered from the members' own records, and the series may have further members that aren't given here. A pair of members is compared in the methods that have both. The methods disagree on it if two put it in opposite orders, each by more than any stated margin, and it's otherwise too close to tell if one is within that margin. Signs are counted likewise. A percentage is null where the mean size is within the margin. Agreement between methods doesn't show that they're right.", "quantities": [{"quantity": "the whole precursor's adsorption energy on the full layer, in eV", "methods_and_checks": ["Plane-wave PAW DFT on slabs in the DFT code. Learned potentials proposed the structures, r²SCAN+rVV10 converged them, and any other method is a single point on those. Energies have no zero-point terms. Each member has the fastest of its searched reactions, by transition-state theory at 250 °C and 10 Pa, so the sort can change along the series. A product can fall back until its by-product leaves, or until a further step uses it up, which is assumed to take a second. An H atom that splits off an arriving molecule on a metal is assumed not to return. The layer is one packing in a small periodic cell, on an ideal slab, and a missing molecule repeats in every cell. A real layer has a range of gaps, and boundaries and dirt, and can spread aside to make room. A co-reactant can also change it, as by hydrolysing a silane's remaining ligands. So these numbers don't say whether a real film grows. No barrier in a layer has been checked against a measurement. Forty cases on layers were searched again, from another seed and with twice the effort. In r²SCAN+rVV10, 76 bound states moved by 0.06 eV on average (5% of the binding), and three were lower by 0.2 to 0.9 eV. 126 reactions' tops moved by 0.15 eV (13% of their mean distance from the gas's level): 12 were lower by 0.2 to 1.3 eV, and 14 higher by 0.2 to 1.0. So the fastest rate at 250 °C moved over a hundredfold on 17 of 75 faces. Both searches share their potentials and their rules for sites, and can miss the same path. These are calculated steps on ideal slabs, and no forecast of whether or where a film grows, even where the methods agree. A rule that we built on such steps called 22 of 50 published cases of selective deposition rightly (44%), where always saying “no selectivity” gets 25."], "members": [{"member": "AcOH [acetic acid]", "r²SCAN+rVV10": -0.59, "rev-vdW-DF2": -0.24, "optB88-vdW": -0.62, "HSE06-D3(BJ)": -0.33}, {"member": "EtOH [ethanol]", "r²SCAN+rVV10": -0.59, "rev-vdW-DF2": -0.52, "optB88-vdW": -0.79, "HSE06-D3(BJ)": -0.65}, {"member": "Hacac [acetylacetone (enol)]", "r²SCAN+rVV10": -0.62, "rev-vdW-DF2": -0.51, "optB88-vdW": -0.79, "HSE06-D3(BJ)": -0.65}, {"member": "SiMe₂(NMe₂)₂ [bis(dimethylamino)dimethylsilane]", "r²SCAN+rVV10": -1.03, "rev-vdW-DF2": -0.74, "optB88-vdW": -1.13, "HSE06-D3(BJ)": -1.01}, {"member": "hexyne [3-hexyne]", "r²SCAN+rVV10": -0.59, "rev-vdW-DF2": -0.49, "optB88-vdW": -0.78, "HSE06-D3(BJ)": -0.6}]}, {"quantity": "the energy of the fastest reaction's top on the full layer, from the reactants, in eV"}, {"quantity": "the whole precursor's adsorption energy on the layer with one molecule missing, in eV", "methods_and_checks": ["Plane-wave PAW DFT on slabs in the DFT code. Learned potentials proposed the structures, r²SCAN+rVV10 converged them, and any other method is a single point on those. Energies have no zero-point terms. Each member has the fastest of its searched reactions, by transition-state theory at 250 °C and 10 Pa, so the sort can change along the series. A product can fall back until its by-product leaves, or until a further step uses it up, which is assumed to take a second. An H atom that splits off an arriving molecule on a metal is assumed not to return. The layer is one packing in a small periodic cell, on an ideal slab, and a missing molecule repeats in every cell. A real layer has a range of gaps, and boundaries and dirt, and can spread aside to make room. A co-reactant can also change it, as by hydrolysing a silane's remaining ligands. So these numbers don't say whether a real film grows. No barrier in a layer has been checked against a measurement. Forty cases on layers were searched again, from another seed and with twice the effort. In r²SCAN+rVV10, 76 bound states moved by 0.06 eV on average (5% of the binding), and three were lower by 0.2 to 0.9 eV. 126 reactions' tops moved by 0.15 eV (13% of their mean distance from the gas's level): 12 were lower by 0.2 to 1.3 eV, and 14 higher by 0.2 to 1.0. So the fastest rate at 250 °C moved over a hundredfold on 17 of 75 faces. Both searches share their potentials and their rules for sites, and can miss the same path. These are calculated steps on ideal slabs, and no forecast of whether or where a film grows, even where the methods agree. A rule that we built on such steps called 22 of 50 published cases of selective deposition rightly (44%), where always saying “no selectivity” gets 25."], "members": [{"member": "AcOH [acetic acid]", "r²SCAN+rVV10": -0.96, "rev-vdW-DF2": -0.39, "optB88-vdW": -0.79, "HSE06-D3(BJ)": -0.3}, {"member": "EtOH [ethanol]", "r²SCAN+rVV10": -0.68, "rev-vdW-DF2": -0.56, "optB88-vdW": -0.86, "HSE06-D3(BJ)": -0.73}, {"member": "Hacac [acetylacetone (enol)]", "r²SCAN+rVV10": -1.03, "rev-vdW-DF2": -0.89, "optB88-vdW": -1.27, "HSE06-D3(BJ)": -1.16}, {"member": "SiMe₂(NMe₂)₂ [bis(dimethylamino)dimethylsilane]", "r²SCAN+rVV10": -1.55, "rev-vdW-DF2": -1.21, "optB88-vdW": -1.6, "HSE06-D3(BJ)": -1.64}, {"member": "hexyne [3-hexyne]", "r²SCAN+rVV10": -0.85, "rev-vdW-DF2": -0.71, "optB88-vdW": -1.07, "HSE06-D3(BJ)": -0.89}]}, {"quantity": "the energy of the fastest reaction's top on the layer with one molecule missing, from the reactants, in eV"}]}